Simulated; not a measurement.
{"property": "segregation of a dopant, solute or vacancy to a planar fault", "host": "AlN", "host_structure": "wurtzite", "fault": "I1 stacking fault on (0 0 0 1)", "guest": "Fe on a site of Al, neutral", "series": ["Guests on sites of Al at the I1 stacking fault on (0 0 0 1) in wurtzite AlN"], "definition": "A segregation energy is that of the cell with the guest at a site, less that with it at the reference, 13.4 Å from the fault's middle. A negative one means that the fault binds the guest. The record is for this charge alone, which needn't be the stable one.", "method": "r²SCAN, with plane waves and PAW, in a fixed periodic cell of 264 sites, in which the faults lie 27 Å apart and the guest 10.8 Å from its images. The learned potential PET-MAD, which knows no charge, relaxed 24 starts, with the guest or its neighbours pushed off each site. r²SCAN relaxed every atom, from each ideal site, shaken and without symmetry. The plane waves faded out smoothly about a cutoff of 510 eV, with Gaussian smearing of 0.01 eV, and energies are taken to zero width. The k-mesh was 2×2×1, shifted off Γ. The DFT code's search for lower electronic states ran on each final structure, and included magnetic ones. HSE06 and PBEsol repeated the main sites as single points on r²SCAN's structures, at 480 and 480 eV. The structures were scaled by 1.002 for PBEsol, which brings the pure host to that functional's own volume. There is no spin–orbit coupling, and no vibration or temperature. Neighbours are listed out to 2.30 Å, or to 1.22 times the nearest one's distance if that is more.", "known_errors": "No segregation energy has been checked against a measurement. Wider or longer cells moved ten guests' energies by 0.003 eV (3%) on average, and at most by 0.019. A search with about three times the starts, and harder shakes, changed one of 32 cases drawn at random by over 0.01 eV: an interstitial H, by 0.08. None of those guests had a lone pair.", "segregation_energy_on_the_site_nearest_the_fault's_middle_eV": {"r2SCAN": -0.043, "HSE06": -0.035, "PBEsol": -0.048}, "agreement": "The methods agree on the sign. They span 0.013, or 31% of their mean size.", "lowest_site_near_the_fault": {"height_ang": 1.55, "segregation_energy_eV": {"r2SCAN": -0.06, "HSE06": -0.046, "PBEsol": -0.081}}, "sites": [{"height_ang": -0.96, "segregation_energy_eV": {"r2SCAN": -0.043, "HSE06": -0.035, "PBEsol": -0.048}, "r2SCAN": {"without_the_guest": {"stacking": "cubic", "neighbours_ang": "3 N at 1.889, 1 N at 1.911", "bader_charge_e": 2.5}, "neighbours_ang": "3 N at 1.956, 1 N at 1.979", "move_off_the_site_ang": 0.01, "bader_charge_e": 1.52, "moment_muB": 3.88, "gap_on_a_mesh_that_misses_the_band_edges_eV": 2.39}}, {"height_ang": 1.55, "segregation_energy_eV": {"r2SCAN": -0.06, "HSE06": -0.046, "PBEsol": -0.081}, "r2SCAN": {"without_the_guest": {"stacking": "hexagonal", "neighbours_ang": "3 N at 1.893, 1 N at 1.898", "bader_charge_e": 2.5}, "neighbours_ang": "3 N at 1.956, 1 N at 1.968", "move_off_the_site_ang": 0.01, "bader_charge_e": 1.51, "moment_muB": 3.87, "gap_on_a_mesh_that_misses_the_band_edges_eV": 2.35}}, {"height_ang": -3.45, "segregation_energy_eV": {"r2SCAN": 0.005}, "r2SCAN": {"without_the_guest": {"stacking": "hexagonal", "neighbours_ang": "3 N at 1.889, 1 N at 1.899", "bader_charge_e": 2.5}, "neighbours_ang": "3 N at 1.956, 1 N at 1.965", "move_off_the_site_ang": 0.0, "bader_charge_e": 1.53, "moment_muB": 3.89, "gap_on_a_mesh_that_misses_the_band_edges_eV": 2.33}}, {"height_ang": 4.04, "segregation_energy_eV": {"r2SCAN": 0.0}, "r2SCAN": {"without_the_guest": {"stacking": "hexagonal", "neighbours_ang": "3 N at 1.889, 1 N at 1.898", "bader_charge_e": 2.5}, "neighbours_ang": "3 N at 1.956, 1 N at 1.966", "move_off_the_site_ang": 0.0, "bader_charge_e": 1.53, "moment_muB": 3.89, "gap_on_a_mesh_that_misses_the_band_edges_eV": 2.32}}, {"height_ang": 11.52, "segregation_energy_eV": {"r2SCAN": 0.0}, "r2SCAN": {"without_the_guest": {"stacking": "hexagonal", "neighbours_ang": "3 N at 1.889, 1 N at 1.898", "bader_charge_e": 2.5}, "neighbours_ang": "3 N at 1.956, 1 N at 1.966", "move_off_the_site_ang": 0.0, "bader_charge_e": 1.53, "moment_muB": 3.89, "gap_on_a_mesh_that_misses_the_band_edges_eV": 2.32}}, {"height_ang": -13.41, "role": "the reference", "stands_at_eV": 0.0, "r2SCAN": {"without_the_guest": {"stacking": "hexagonal", "neighbours_ang": "3 N at 1.889, 1 N at 1.898", "bader_charge_e": 2.5}, "neighbours_ang": "3 N at 1.956, 1 N at 1.966", "move_off_the_site_ang": 0.0, "bader_charge_e": 1.53, "moment_muB": 3.89, "gap_on_a_mesh_that_misses_the_band_edges_eV": 2.32}}], "change_in_the_fault's_energy_for_each_percent_of_those_sites_mJ_per_m2": {"about": "It's an estimate for dilute guests spread at random, with no segregation. One part sums the energies on the 4 atomic planes of Al nearest the fault, and is uncertain by about 0.4, from the reference alone. The other is from the fault's own stress, as each per cent changes the lattice by +0.042%, taken as alike along all axes.", "r2SCAN": -1.3, "its_parts": {"from_the_sites": -1.9, "from_the_lattice": 0.6}}, "relaxation_volume_at_the_reference_from_the_cell's_pressure_r2SCAN_ang3": 2.6, "clean_fault_r2SCAN": {"energy_mJ_per_m2": 105, "expansion_along_the_normal_ang": 0.036, "volume_for_each_site_ang3": 10.42}, "perfect_crystal_r2SCAN": {"space_group": "P6_3mc (186)", "unstrained_cell_to_which_the_indices_refer": {"a_ang": 3.107, "b_ang": 3.107, "c_ang": 4.979, "alpha": 90.0, "beta": 90.0, "gamma": 120.0}, "bulk_modulus_at_fixed_shape_and_sites_GPa": 211, "unstrained_gap_eV": 4.91}, "structures_r2SCAN": {"about": "The atoms are those nearest the guest, in Å from it, with z along the fault's normal.", "cell_ang": [[9.321, -5.382, 0.0], [0.0, 10.763, 0.0], [-1.554, 0.897, 27.42]], "at_a_height_of_-0.96_ang": ["Fe 0.000 0.000 0.000", "N 0.000 1.856 -0.618", "N -1.607 -0.927 -0.618", "N 1.607 -0.927 -0.618", "N 0.000 0.000 1.979", "N 0.000 0.000 -3.088", "Al 0.000 1.801 -2.509", "Al -1.559 -0.900 -2.509", "Al 1.559 -0.900 -2.509", "Al -1.563 0.903 2.521", "Al 1.563 0.903 2.521", "Al 0.000 -1.804 2.521", "Al 1.563 2.701 -0.002", "Al 3.120 0.004 -0.002", "Al -1.557 -2.703 -0.002", "Al 1.557 -2.703 -0.002", "Al -3.120 0.004 -0.002", "Al -1.563 2.700 -0.002"], "at_the_reference": ["Fe 0.000 0.000 0.000", "N 1.609 0.929 -0.611", "N 0.000 -1.859 -0.611", "N -1.610 0.929 -0.611", "N 0.000 0.000 1.966", "N 0.000 0.000 -3.080", "Al 1.559 0.900 -2.501", "Al 0.000 -1.801 -2.501", "Al -1.559 0.900 -2.501", "Al 1.563 0.903 2.505", "Al 0.000 -1.805 2.505", "Al -1.564 0.903 2.505", "Al 1.558 2.703 0.006", "Al 3.120 -0.002 0.006", "Al -1.562 -2.701 0.006", "Al 1.562 -2.701 0.006", "Al -3.120 -0.002 0.006", "Al -1.558 2.703 0.006"]}, "run_times": ["r²SCAN relaxation of the perfect crystal, in the DFT code (4 atoms): 10 s on 8 vCPUs (AMD EPYC).", "r²SCAN relaxation of a fault, with single points of it and of the perfect crystal, in the DFT code (22 atoms): 43 s on 16 vCPUs (AMD EPYC).", "a search of a guest's sites and forms on the learned potential PET-MAD (264 atoms): 127 s on 16 vCPUs (AMD EPYC).", "r²SCAN runs of the wide cell without a guest, in the DFT code, 2 runs (264 atoms): 36 to 72 s each on 16 vCPUs (AMD EPYC, Intel Xeon).", "r²SCAN relaxation and single point of a guest at one site, in the DFT code, 6 runs (264 atoms): 492 to 1,060 s each on 16 vCPUs (AMD EPYC, Intel Xeon).", "HSE06 single points on r²SCAN's structures, in the DFT code (264 atoms): 91 s on one H100.", "PBEsol search for the perfect crystal's volume, in the DFT code (4 atoms): 4 s on 8 vCPUs (AMD EPYC).", "PBEsol single points on r²SCAN's structures, in the DFT code, 3 runs (264 atoms): 364 to 371 s each on 16 vCPUs (Intel Xeon 6975P-C)."]}